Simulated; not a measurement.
{"material": "I4/mmm Ba₂ZnN₂(001) on I-42d AgAlS₂(101)", "family": "junctions of semiconductors and insulators", "design": {"substrate": "AgAlS2", "film": "Ba2ZnN2", "fit": 1}, "method": "One abrupt interface between two stoichiometric slabs in vacuum, at 0 K, with the film strained to the substrate. Indices are on the axes of each space group's standard setting. Each crystal was relaxed beforehand in r²SCAN+rVV10 in VASP. The learned potential PET-MAD ranked its faces and endings, and with D3 chose the arrangement, and but for magnetic metals and some other magnets set the film's thinning and inner displacements and each slab's far face, which DFT holds as they are. r²SCAN+rVV10 in our DFT code (PAW, 480 eV, dipole correction) relaxed up to 6 Å on each side of the interface, and the same atoms of each slab alone, for up to three pairs of endings. The values are those of the pair with the highest work of separation less the cost of its two cuts, which is the potential's less what the bare slabs gain in DFT. Band edges are those of the unstrained bulk crystals in HSE06, plus any spin–orbit shift from r²SCAN in VASP, lined up by the atoms' potentials in each slab's middle, and followed to the interface along any field there.", "check_against_measurements": {"summary": "The valence offsets were compared with published measurements on 103 pairs, whatever face was measured, and the conduction offsets on 40, many of them derived from measured gaps. They were 0.91 and 0.93 eV off (root mean square). Half of the valence offsets were within 0.38 eV, but 19 missed by over 1 eV, and the worst by 3.9 eV. Sorted afterwards, those with a face that is said to be made neutral by a partly filled plane, or with a warning of a field, did no better than predicting no change, and those with a gap of over 6 eV were about 1.2 eV off. The work and the dipole are unchecked. About a fifth of the library was added after this comparison: most of its magnets, ordered alloys and semimetals, every crystal of over 24 atoms, and those with Pr, Nd or a noble gas.", "properties": {"valence offset": {"bar": "missed, with a mean error in a change of 0.92 eV, against a bar of 0.35 and 1.76 for predicting no change", "least_change_taken_as_resolved": "0.95 eV"}, "conduction offset": {"bar": "missed, with a mean error in a change of 0.70 eV, against a bar of 0.35 and 1.42 for predicting no change", "least_change_taken_as_resolved": "0.95 eV"}}}, "known_limit": "Our DFT code often warns that a k-mesh, which is shifted off Γ, lacks the crystal's symmetry. For 107 bulk crystals with that warning, the HSE06 gaps were within 0.1 eV of VASP's. Its effect on the slabs is untested.", "warnings": ["Nothing tests how far the two crystals would react in time, or whether this interface could be grown. Other faces, endings or oxygen contents can give very different values."], "caution": "Some of these results are doubtful; see the notes after them.", "substrate": {"formula": "AgAlS2", "space_group": "I-42d", "lattice_lengths_A": [5.707, 5.707, 10.278], "face": "(101)", "cells_in_the_ending": 1, "outer_planes_before_relaxing": "S, Al at 0.4 Å, S at 1.0 Å, Al at 1.7 Å", "on_the_relaxed_bare_face": "each element's outermost atom lies at a depth of 0.0 Å for S, 1.0 Å for Al and 2.8 Å for Ag", "hse06_gap_eV": 3.19, "r2scan_rvv10_gap_without_spin_orbit_coupling_eV": 2.51, "spin_orbit_coupling_included": true, "bare_ionisation_energy_eV": 6.98, "bare_electron_affinity_eV": 3.78}, "film": {"formula": "Ba2ZnN2", "space_group": "I4/mmm", "lattice_lengths_A": [4.146, 4.146, 12.914], "face": "(001)", "cells_in_the_ending": 1, "outer_planes_before_relaxing": "BaN, Zn at 2.0 Å", "on_the_relaxed_bare_face": "each element's outermost atom lies at a depth of 0.0 Å for Ba, 0.4 Å for N and 2.1 Å for Zn", "note": "The lattice lengths are the unstrained crystal's, and the bare levels the strained film's.", "hse06_gap_eV": 1.18, "r2scan_rvv10_gap_without_spin_orbit_coupling_eV": 0.67, "spin_orbit_coupling_included": true, "bare_ionisation_energy_eV": 2.01, "bare_electron_affinity_eV": 0.83}, "fit": "4 cells of Ba₂ZnN₂(001) on 2 of AgAlS₂(101), with [1-10] along [010], in 67.1 Å² and 144 atoms; the film is strained by +0.3% and −2.6% in the plane and +1.2% along its normal", "values": {"valence_offset_eV": 2.32, "conduction_offset_eV": 0.32, "work_of_separation_J_per_m2": 1.11, "shortest_distance_across_A": 1.79, "interface_dipole_eV": -2.64, "alignment": "staggered (type II), with the lower conduction edge in AgAlS₂ and the higher valence edge in Ba₂ZnN₂"}, "standard_errors": {}, "definitions": {"valence_offset_eV": "The film's valence edge less the substrate's.", "conduction_offset_eV": "The film's conduction edge less the substrate's.", "work_of_separation_J_per_m2": "The energy to part the interface into two relaxed slabs, with the film still strained.", "shortest_distance_across_A": "The shortest distance between an atom of the substrate and one of the film.", "interface_dipole_eV": "How far joining raises the film's levels against the substrate's, from where a common vacuum level puts them."}, "search": ["the learned potential PET-MAD, with D3's dispersion, relaxed 32 placings of 2 pairs of endings, and has a work of separation of 1.11 J/m² for this one", "AgAlS₂ ends, before relaxing and in one cell of its face, in S, Al at 0.4 Å, S at 1.0 Å, Al at 1.7 Å", "Ba₂ZnN₂ ends, before relaxing and in one cell of its face, in BaN, Zn at 2.0 Å"], "other_endings": ["in the same DFT with AgAlS₂ ending in Ag, S at 0.6 Å, Ag at 1.2 Å, S at 2.1 Å, which ranks 0.04 J/m² behind: valence offset +2.20 eV, conduction offset +0.19 eV, dipole −2.42 eV and work of separation 1.07 J/m², with a bare ionisation energy of 6.63 eV for AgAlS₂ and N–Ag nearest across (its joined cell's furthest atom, of Ag, moved 2.54 Å; less sure, for next to no gap in the joined cell, states deep in a bare slab's gap, a rearranged joined cell and the start of a reaction or of mixing)"], "bonding": "shortest distance across 1.79 Å (N–Al, the film's atom first); contacts within 1.17 times their covalent radii and 0.7 Å of both atoms' shortest: N–Al 1.5 per nm² at 1.79 Å, Ba–S 11.9 per nm² at 3.09–3.71 Å, Ba–Al 1.5 per nm² at 3.77 Å", "structure": {"cell_A": [[5.708, 0.0, 0.0], [0.0, 11.756, 0.0], [0.0, 0.0, 60.48]], "symbols": "Ag S Ag S Al S Al S Ag S Ag S Al S Al S Ag S Ag S Al S Al S Ag S Ag S Al S Al S Ag S Ag S Al S Al S Ag S Ag S Al S Al S Ag S Ag S Al S Al S Ag S Ag S Al S Al S Ba N Zn N Ba Ba N Zn N Ba Ba N Zn N Ba Ba N Zn N Ba Ba N Zn N Ba Ba N Zn N Ba Ba N Zn N Ba Ba N Zn N Ba Ba N Zn N Ba Ba N Zn N Ba Ba N Zn N Ba Ba N Zn N Ba Ba N Zn N Ba Ba N Zn N Ba Ba N Zn N Ba Ba N Zn N Ba", "substrate_atoms": 64, "positions_from_the_learned_potential_A": [[0.2, 1.15, 8.33], [2.0, 2.58, 7.86], [0.3, 3.89, 9.12], [4.16, 0.29, 9.66], [2.78, 2.11, 9.88], [4.01, 3.88, 10.6], [2.86, 5.72, 11.25], [1.43, 1.53, 11.64], [5.69, 3.45, 12.48], [1.68, 5.26, 13.11], [2.85, 1.2, 13.74], [4.28, 3.14, 14.58], [2.85, 4.83, 14.98], [1.18, 0.77, 15.61], [0.0, 2.58, 16.23], [1.43, 4.28, 16.63], [2.85, 0.34, 17.48], [4.53, 2.15, 18.1], [2.85, 3.97, 18.72], [1.43, 0.03, 19.57], [0.0, 1.72, 19.97], [1.18, 3.54, 20.6], [0.0, 5.35, 21.22], [4.26, 1.18, 21.65], [2.82, 3.08, 22.52], [4.42, 5.03, 23.02], [5.58, 0.46, 23.71], [1.09, 2.65, 24.43], [5.63, 4.59, 24.87], [3.94, 0.36, 25.69], [3.2, 2.33, 25.01], [3.95, 3.98, 26.22], [3.05, 7.03, 8.33], [4.86, 8.45, 7.86], [3.15, 9.77, 9.12], [1.3, 6.16, 9.66], [5.63, 7.99, 9.88], [1.15, 9.76, 10.6], [0.0, 11.6, 11.25], [4.29, 7.41, 11.64], [2.83, 9.33, 12.48], [4.53, 11.14, 13.11], [5.71, 7.08, 13.74], [1.43, 9.01, 14.58], [0.0, 10.71, 14.98], [4.03, 6.64, 15.61], [2.85, 8.46, 16.23], [4.28, 10.15, 16.63], [0.0, 6.21, 17.48], [1.68, 8.03, 18.1], [5.71, 9.85, 18.72], [4.28, 5.91, 19.57], [2.85, 7.6, 19.97], [4.03, 9.42, 20.6], [2.85, 11.23, 21.22], [1.4, 7.07, 21.66], [5.48, 8.89, 22.68], [1.7, 10.65, 23.07], [2.62, 6.78, 23.87], [4.24, 8.49, 24.89], [2.83, 10.25, 24.98], [1.08, 6.22, 25.86], [5.67, 8.1, 26.71], [1.37, 9.84, 26.56], [2.61, 10.76, 52.62], [5.47, 10.76, 52.2], [5.45, 10.76, 50.4], [5.44, 10.76, 48.58], [2.59, 10.76, 48.42], [5.45, 10.76, 45.97], [2.6, 10.76, 45.77], [2.6, 10.76, 43.94], [2.6, 10.76, 42.11], [5.45, 10.76, 41.9], [2.6, 10.76, 39.44], [5.45, 10.76, 39.23], [5.45, 10.76, 37.4], [5.45, 10.76, 35.58], [2.6, 10.76, 35.37], [5.45, 10.76, 32.86], [2.51, 10.54, 32.87], [2.64, 10.89, 31.1], [2.91, 11.51, 29.47], [5.42, 11.34, 28.7], [2.61, 4.89, 52.62], [5.47, 4.88, 52.2], [5.45, 4.88, 50.4], [5.44, 4.88, 48.58], [2.59, 4.88, 48.42], [5.45, 4.88, 45.97], [2.6, 4.88, 45.77], [2.6, 4.88, 43.94], [2.6, 4.88, 42.11], [5.45, 4.88, 41.9], [2.6, 4.88, 39.44], [5.45, 4.88, 39.23], [5.45, 4.88, 37.4], [5.45, 4.88, 35.58], [2.6, 4.88, 35.37], [5.46, 4.9, 32.88], [2.6, 4.78, 32.87], [2.64, 4.9, 31.06], [2.66, 5.13, 29.31], [5.6, 4.8, 28.72], [5.47, 1.95, 52.62], [2.61, 1.94, 52.2], [2.6, 1.94, 50.4], [2.59, 1.94, 48.58], [5.45, 1.94, 48.42], [2.6, 1.94, 45.97], [5.45, 1.94, 45.77], [5.45, 1.94, 43.94], [5.45, 1.94, 42.11], [2.6, 1.94, 41.9], [5.45, 1.94, 39.44], [2.6, 1.94, 39.23], [2.6, 1.94, 37.4], [2.6, 1.94, 35.58], [5.45, 1.94, 35.37], [2.61, 1.96, 32.91], [5.43, 1.89, 32.83], [5.51, 2.04, 31.02], [5.68, 2.24, 29.25], [2.66, 2.15, 28.67], [5.47, 7.82, 52.62], [2.61, 7.82, 52.2], [2.6, 7.82, 50.4], [2.59, 7.82, 48.58], [5.45, 7.82, 48.42], [2.6, 7.82, 45.97], [5.45, 7.82, 45.77], [5.45, 7.82, 43.94], [5.45, 7.82, 42.11], [2.6, 7.82, 41.9], [5.45, 7.82, 39.44], [2.6, 7.82, 39.23], [2.6, 7.82, 37.4], [2.6, 7.82, 35.58], [5.45, 7.82, 35.37], [2.59, 7.83, 32.76], [5.46, 7.8, 32.14], [5.44, 7.92, 30.34], [5.36, 7.9, 28.47], [2.68, 7.55, 28.48]], "relaxed_positions_A": [[0.2, 1.15, 8.33], [2.0, 2.58, 7.86], [0.3, 3.89, 9.12], [4.16, 0.29, 9.66], [2.78, 2.11, 9.88], [4.01, 3.88, 10.6], [2.86, 5.72, 11.25], [1.43, 1.53, 11.64], [5.69, 3.45, 12.48], [1.68, 5.26, 13.11], [2.85, 1.2, 13.74], [4.28, 3.14, 14.58], [2.85, 4.83, 14.98], [1.18, 0.77, 15.61], [0.0, 2.58, 16.23], [1.43, 4.28, 16.63], [2.85, 0.34, 17.48], [4.53, 2.15, 18.1], [2.85, 3.97, 18.72], [1.43, 0.03, 19.57], [0.0, 1.72, 19.97], [1.18, 3.54, 20.6], [0.0, 5.35, 21.22], [4.27, 1.17, 21.63], [2.84, 3.1, 22.51], [4.44, 5.04, 23.02], [5.55, 0.48, 23.77], [1.11, 2.66, 24.4], [5.62, 4.57, 24.88], [3.93, 0.33, 25.73], [3.23, 2.31, 25.0], [3.95, 3.96, 26.23], [3.05, 7.03, 8.33], [4.86, 8.45, 7.86], [3.15, 9.77, 9.12], [1.3, 6.16, 9.66], [5.63, 7.99, 9.88], [1.15, 9.76, 10.6], [0.0, 11.6, 11.25], [4.29, 7.41, 11.64], [2.83, 9.33, 12.48], [4.53, 11.14, 13.11], [5.71, 7.08, 13.74], [1.43, 9.01, 14.58], [0.0, 10.71, 14.98], [4.03, 6.64, 15.61], [2.85, 8.46, 16.23], [4.28, 10.15, 16.63], [0.0, 6.21, 17.48], [1.68, 8.03, 18.1], [5.71, 9.85, 18.72], [4.28, 5.91, 19.57], [2.85, 7.6, 19.97], [4.03, 9.42, 20.6], [2.85, 11.23, 21.22], [1.4, 7.07, 21.64], [5.51, 8.9, 22.7], [1.7, 10.68, 23.06], [2.58, 6.77, 23.89], [4.22, 8.48, 24.85], [2.81, 10.23, 24.98], [1.07, 6.19, 25.86], [5.64, 8.07, 26.69], [1.32, 9.83, 26.53], [2.63, 10.79, 52.65], [5.49, 10.79, 52.24], [5.47, 10.79, 50.43], [5.46, 10.79, 48.62], [2.61, 10.79, 48.45], [5.47, 10.79, 46.01], [2.62, 10.79, 45.8], [2.62, 10.79, 43.97], [2.62, 10.79, 42.15], [5.47, 10.79, 41.94], [2.62, 10.79, 39.47], [5.47, 10.79, 39.26], [5.47, 10.79, 37.44], [5.47, 10.79, 35.61], [2.62, 10.79, 35.4], [5.47, 10.79, 32.9], [2.57, 10.6, 32.9], [2.64, 10.87, 31.1], [2.81, 11.37, 29.41], [5.46, 11.3, 28.75], [2.63, 4.92, 52.65], [5.49, 4.91, 52.24], [5.47, 4.91, 50.43], [5.46, 4.91, 48.62], [2.61, 4.91, 48.45], [5.47, 4.91, 46.01], [2.62, 4.91, 45.8], [2.62, 4.91, 43.97], [2.62, 4.91, 42.15], [5.47, 4.91, 41.94], [2.62, 4.91, 39.47], [5.47, 4.91, 39.26], [5.47, 4.91, 37.44], [5.47, 4.91, 35.61], [2.62, 4.91, 35.4], [5.47, 4.92, 32.91], [2.62, 4.85, 32.89], [2.64, 4.94, 31.07], [2.65, 5.13, 29.3], [5.58, 4.81, 28.76], [5.48, 1.98, 52.65], [2.63, 1.97, 52.24], [2.62, 1.97, 50.43], [2.61, 1.97, 48.62], [5.47, 1.97, 48.45], [2.62, 1.97, 46.01], [5.47, 1.97, 45.8], [5.47, 1.97, 43.97], [5.47, 1.97, 42.15], [2.62, 1.97, 41.94], [5.47, 1.97, 39.47], [2.62, 1.97, 39.26], [2.62, 1.97, 37.44], [2.62, 1.97, 35.61], [5.47, 1.97, 35.4], [2.62, 1.98, 32.93], [5.46, 1.94, 32.83], [5.51, 2.06, 31.02], [5.61, 2.19, 29.24], [2.68, 2.14, 28.73], [5.48, 7.85, 52.65], [2.63, 7.85, 52.24], [2.62, 7.85, 50.43], [2.61, 7.85, 48.62], [5.47, 7.85, 48.45], [2.62, 7.85, 46.01], [5.47, 7.85, 45.8], [5.47, 7.85, 43.97], [5.47, 7.85, 42.15], [2.62, 7.85, 41.94], [5.47, 7.85, 39.47], [2.62, 7.85, 39.26], [2.62, 7.85, 37.44], [2.62, 7.85, 35.61], [5.47, 7.85, 35.4], [2.6, 7.86, 32.79], [5.47, 7.84, 32.12], [5.42, 7.92, 30.33], [5.33, 7.85, 28.44], [2.64, 7.66, 28.57]], "largest_force_eV_per_A": 0.03}, "notes_on_the_results": {"warnings": ["Alone, the slab of Ba₂ZnN₂ has states deep in its gap, as a face that isn't fully reconstructed does. Its bare levels, the dipole and the work may therefore be far from a real surface's, and so may the line-up where the crystals hardly bond.", "The joined cell has rearranged, moving an atom of Al in AgAlS₂ by 1.3 Å, and another search could end elsewhere."]}, "run_times": ["structure search with the learned potential PET-MAD and D3 (144 atoms): 346 s on 16 vCPUs (AMD EPYC).", "r²SCAN+rVV10 potentials and edges of a bulk crystal in our DFT code, 2 runs (5 to 8 atoms): 5 s each on 16 vCPUs (AMD EPYC).", "HSE06 band edges of a bulk crystal in our DFT code, 2 runs (5 to 8 atoms): 9 s each on 16 vCPUs (AMD EPYC, Intel Xeon).", "r²SCAN+rVV10 relaxation of a slab in our DFT code, 3 runs (80 to 144 atoms): 962 to 4,060 s each on 16 vCPUs (Intel Xeon).", "r²SCAN+rVV10 single point of a slab in our DFT code, 3 runs (80 to 144 atoms): 565 to 2,431 s each on 16 vCPUs (Intel Xeon).", "r²SCAN+rVV10 relaxation of a slab in our DFT code, 2 runs (64 atoms): 51 to 142 s each on 16 vCPUs (AMD EPYC, Intel Xeon).", "r²SCAN+rVV10 single point of a slab in our DFT code, 2 runs (64 atoms): 31 to 33 s each on 16 vCPUs (AMD EPYC, Intel Xeon)."]}